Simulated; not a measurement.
{"formula": "Tl6UO6", "space_group": "R-3", "property": "elastic stiffness", "method": {"name": "r²SCAN, from the stresses under strains of about 1% with the atoms relaxed, at 0 K", "program": "dft", "known_error": "In our tests of r²SCAN on semiconductors and insulators without moments, the bulk modulus was typically 6% from the measured one (167 crystals), and the shear modulus 4%, mostly too high (57)."}, "notes": ["The constants are the independent ones, in Voigt's notation, with x along a and y in the plane of a and b.", "The first three moduli are a polycrystal's, as Hill's means of Reuss's and Voigt's bounds, and they give the sound speeds and the Debye temperature. The hydrostatic bulk modulus is a single crystal's, in the limit of zero pressure. The minimum conductivity is Cahill's estimate of what vibrations alone would carry in the same solid fully disordered, at high temperature, and isn't the crystal's.", "An elastically stable crystal can still have unstable vibrations.", "The values leave out spin–orbit coupling.", "The remaining notes are on the crystal's structure and ground state.", "Where empty 5f levels set the gap, that in r²SCAN can be far narrower than a hybrid functional's, and we haven't tested it against measurement.", "With spin–orbit coupling a gap in r²SCAN is usually too narrow, so it needn't be nearer the real one than the gap without."], "values": {"bulk_modulus_GPa": 27.1, "shear_modulus_GPa": 12.5, "young_modulus_GPa": 32.4, "poisson_ratio": 0.3, "elastically_stable": true, "elastic_constants_GPa": {"C11": 47.0, "C12": 18.5, "C13": 17.4, "C33": 43.3, "C44": 10.7, "C14": -0.9, "C15": -2.0}, "density_g_per_cm3": 9.64, "hydrostatic_bulk_modulus_GPa": 27.1, "bulk_modulus_bounds_GPa": [27.1, 27.1], "shear_modulus_bounds_GPa": [12.2, 12.7], "universal_anisotropy_index": 0.21, "bulk_over_shear_modulus": 2.17, "young_moduli_along_x_y_z_GPa": [35.9, 35.9, 34.1], "linear_compressibilities_along_x_y_z_per_TPa": [11.6, 11.6, 13.8], "longitudinal_sound_speed_km_per_s": 2.13, "transverse_sound_speed_km_per_s": 1.14, "mean_sound_speed_km_per_s": 1.27, "debye_temperature_K": 138, "minimum_lattice_thermal_conductivity_W_per_m_K": 0.33}, "structure": {"cell": {"a": 9.838, "c": 9.623}, "sites": [["Tl", "18f", 0.0578, 0.2387, 0.6699], ["U", "3a", 0, 0, 0], ["O", "18f", 0.0066, 0.1788, 0.1235]], "relaxed_in": "r²SCAN", "starting_structure": "a guess, made by putting other elements into another crystal's structure, and relaxing or resizing it with learned potentials"}, "ground_state": {"method": "r²SCAN", "program": "dft", "energy_above_hull_meV_per_atom": 0, "magnetic_order": "none"}, "run_times": {"this_property": ["r²SCAN relaxation in a fixed cell for the elastic constants, 5 runs (13 atoms, 81 k-points): from 9 s (2 steps) to 38 s (5 steps) on 16 vCPUs (Intel Xeon), summing to 1.9 min."]}}